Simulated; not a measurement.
{"film": "amorphous In–Ga–Zn oxide (In:Ga:Zn = 3:1:2)", "defect": "an oxygen vacancy", "series": "Oxygen vacancies in amorphous In–Ga–Zn oxide (In:Ga:Zn = 3:1:2), from site to site", "method": "Plane-wave PAW DFT in our DFT code, at the one k-point (¼, ¼, ¼) and at the film's own fixed lattice. r²SCAN found the structures, with the middle of a smooth cutoff at 330 eV in the searches and then at 540 eV. HSE06, DD-PBE0 and HISS are single points at those structures, at 510 eV. DD-PBE0 has 1/ε∞ = 0.26 of exact exchange, by the film's calculated ε∞, and HISS is a double range-separated hybrid. An even number of electrons was relaxed without spin, and then tested for a lower magnetic state in r²SCAN, but in the hybrids only at saddles with a narrow gap. \"HSE06, relaxed\" is no single point, but has each structure converged again in HSE06. At each charge DFT relaxed starting structures about the site, and for a full shell that stayed there a learned potential proposed more. The lowest form at the site was taken, which needn't be the lowest in the cell. Where hops were searched, it then settled, step by step, into any lower minimum that it reaches with its electrons kept, either over less than 0.2 eV or, if that minimum is no hop away, by a way no higher than its lowest hop. Values are for the settled form unless they say otherwise. A vacancy lies at that O site of the perfect film which is left over when all O are matched to those by the least movement, so it can move while trapped electrons stay on some of the same metals. An ionised one often settles at another site, and its main level then includes that move. Annealing, which wasn't done, would let an ionised one find lower sites and the glass close up further about it, and so raise its levels. A hop moves an O or H by over 1.5 Å to another site, or changes what an H is bonded to. It keeps any trapped electrons at every minimum and saddle on its way, and in r²SCAN has a barrier back of at least 0.15 eV. Its barrier is r²SCAN's highest saddle over the start, with no zero-point energy or correction for images. Where it has several, those within 0.1 eV of that one were tested too, and some lower ones, as where its prefactor is large. Its rate adds the waiting time over any of them that lengthens the wait by a quarter or more in some method. An untested one may still be the slowest. A rate is along that one way, and counts no time in any minimum but the start. A hop's end may fall further. A single hop may be undone, so these aren't the activation energies of diffusion. Climbing-image nudged elastic bands (NEBs) ran towards the likeliest neighbouring minima. A saddle was sought at each hump, and any that converged was relaxed down both sides, until saddles, or NEBs with no hump, joined the two ends, or a few rounds had run. The lowest hops found are given, with each sort of end in turn. Rates are from harmonic transition-state theory with quantum modes and no thermal expansion, times Skodje and Truhlar's tunnelling factor for a parabolic barrier. A prefactor is one saddle's rate divided by exp(−barrier/kT), so it includes the zero-point energy, which the barrier leaves out. Every method's rate has r²SCAN's prefactor, in which any other mode within 15 cm⁻¹ of zero counts as 15. The modes are the whole cell's, at the lower cutoff. Structures and charges are r²SCAN's. In, Ga and Zn count as bonded to O within 2.65, 2.35 and 2.5 Å, and to H within 2.45, 2.2 and 2.25. A bond to O is broken or made if it passes that by 0.15 Å on both sides. Coordinates are in Å from the O, the vacant site, the H or the middle of two H.", "film's_making": "The film is modelled by 7 cubic, periodic and stoichiometric cells of 168 atoms, with no surface and no hydrogen of their own. A learned potential cooled each from a melt, at 10 K/ps from 1,900 to 700 K, at no pressure. 1 more of this film's cells was dropped for beginning to crystallise. r²SCAN relaxed the cells to zero pressure, though a cube keeps a shear stress of about 1 GPa, and aged them: it put a vacancy (neutral, and +2) or a proton at each O, or a hydride beside each metal atom, relaxed, undid that and relaxed again, and kept any form that was over 0.04 eV lower with no O–O or metal–metal bond. A wider search can still find lower ones. A sputtered or ALD film isn't made so, and its structure may differ.", "known_errors": "At 34 sites r²SCAN's search was repeated with twice the effort and another seed. Of their 50 lowest barriers, 37 stayed within 0.05 eV. The rest moved by a median of 24%, and three several-fold, mostly as the defect began in another form. At the full cutoff and with opposite finite differences, 12 hops' r²SCAN prefactors moved by 0.08 of a decade (root mean square; 20%), but the harmonic approximation itself wasn't tested. Converged again in cells eight times as large, in r²SCAN at the lower cutoff, 61 barriers moved by 0.10 eV (root mean square; 12% of their mean), and most where the defect rearranges the film widely. Nine more had saddles whose filled level lay over r²SCAN's conduction edge or within 0.3 eV of it, and at least four of those ionised. Even with their electrons kept at the defect, the nine fell by 25% on average (17% in HSE06 at those structures), and two by over 75%. At the same structures, 31 r²SCAN barriers differed in VASP by 0.05 eV (root mean square; 6%). Against the RPA at the same structures, 36 barriers of defects with H were on average 12% lower in r²SCAN, and 7 to 8% in HSE06 and DD-PBE0, while HISS's scattered by 12%. For 24 of bare vacancies, the root mean square difference was 5% in HSE06 and DD-PBE0, 10% in r²SCAN and 14% in HISS. ", "lab_check": "We found no measured barrier or rate that is known to be this defect's, so these values are unchecked. Models of films' anneals and transistors' drift that were built on like calculations have missed their tests against measurements.", "cell": {"atoms": "In36 Ga12 Zn24 O96", "side_Å": 12.89, "film's_density_g/cm³": 6.19}, "site": "cell 7, site 112 (In3Ga), an O that was chosen at random, apart from its cell's others", "charges": [{"charge": "+2", "start": {"vacant_O_site_in_the_perfect_film,_which_isn't_the_chosen_one": {"its_metals_(and_how_many_O_each_has)": "Ga at 1.99 Å (5 O), Ga at 2.02 Å (5 O), Zn at 2.12 Å (4 O), In at 2.25 Å (6 O)", "Bader_charge_e": -1.32, "electron's_potential_energy_over_the_mean_at_O_eV": 0.15}}, "search": "19 relaxations at neighbouring places, 26 NEBs and 23 saddles", "hops": [{"hop": "the vacancy moves", "saddles_on_the_way": 3, "at_the_highest": "a rearrangement on the way", "film's_change": {"furthest_move": "O by 2.82 Å", "move_over_0.5_Å": "3 O and 1 In", "bonds_broken": "2 In–O and 4 Zn–O", "bonds_made": "4 In–O, 2 Ga–O and 3 Zn–O"}, "saddle": {"its_unstable_mode_moves_most": "O", "moving_O's_metals": "Ga at 1.85 Å (4 O), In at 2.18 Å (6 O)", "atoms_within_3.5_Å_of_the_moving_O_xyz": "O 0.00 0.00 0.00; Ga -1.14 1.22 0.81; In 1.04 1.59 -1.06; Zn 1.58 -0.03 1.98; Ga -1.23 -1.93 -1.21; O -0.97 2.45 -0.59; O 1.70 1.84 1.21; O -2.12 -1.80 0.42; Zn 1.65 -2.38 0.23; O 0.79 -2.03 2.10; O 0.27 -2.95 -0.94; O 2.89 -0.90 0.72; O -2.93 0.78 0.88; Zn -1.24 0.87 -2.89; O -1.87 -0.98 -2.70; O 0.59 1.16 -3.18; O -1.07 2.32 2.35", "imaginary_wavenumber_cm⁻¹": 93}, "end": {"metals_about_the_emptied_site": "InGaZn2"}, "end_over_the_start_eV": {"r²SCAN": 0.48, "HSE06": 0.61, "DD-PBE0": 0.64, "HISS": 0.89, "HSE06, relaxed": 0.59}, "barrier_eV": {"r²SCAN": 0.82, "HSE06": 0.92, "DD-PBE0": 0.94, "HISS": 1.09, "HSE06, relaxed": 0.92}, "barrier's_range_across_methods": {"eV": 0.27, "percent_of_their_mean": 28}, "repeats": [{"method": "Exact exchange with RPA correlation in our DFT code, on r²SCAN's orbitals, with a screening cutoff of 200 eV and at the same k-point and structures. The program warns of so coarse a mesh, but in one InGaZnO₄ cell a 2×2×2 one moved a level and two barriers by under 0.01 eV (about 1% of a barrier).", "barrier_eV": 0.95}], "zero-point_change_eV": -0.03, "other_saddles_that_slow_it": [{"over_r²SCAN's_highest_eV": {"r²SCAN": 0.0, "HSE06": 0.07, "DD-PBE0": 0.08, "HISS": 0.19}, "imaginary_wavenumber_cm⁻¹": 128, "zero-point_change_eV": -0.07, "prefactor_THz": {"100 °C": 26.0, "250 °C": 19.0, "400 °C": 16.0}}, {"over_r²SCAN's_highest_eV": {"r²SCAN": -0.06, "HSE06": -0.1, "DD-PBE0": -0.11, "HISS": -0.16}, "imaginary_wavenumber_cm⁻¹": 102, "zero-point_change_eV": -0.01, "prefactor_THz": {"100 °C": 0.41, "250 °C": 0.39, "400 °C": 0.38}}], "rates": {"100 °C": {"prefactor_THz": 1.8, "log10_of_the_rate_per_second": {"r²SCAN": 0.9, "HSE06": -0.5, "DD-PBE0": -0.7, "HISS": -3.9, "HSE06, relaxed": -0.5}, "range_in_decades": 4.8}, "250 °C": {"prefactor_THz": 1.6, "log10_of_the_rate_per_second": {"r²SCAN": 4.0, "HSE06": 3.0, "DD-PBE0": 2.9, "HISS": 0.9, "HSE06, relaxed": 3.0}, "range_in_decades": 3.1}, "400 °C": {"prefactor_THz": 1.5, "log10_of_the_rate_per_second": {"r²SCAN": 5.6, "HSE06": 5.0, "DD-PBE0": 4.8, "HISS": 3.4, "HSE06, relaxed": 5.0}, "range_in_decades": 2.2}}, "notes": ["Its rates count the other saddles given too, while the barrier and the prefactor beside them are those of r²SCAN's highest alone. A height over it is from single points at both saddles, as the search left them, with spin tested only at a narrow gap. Relaxed HSE06 takes HSE06's."]}, {"hop": "the vacancy moves", "saddles_on_the_way": 1, "film's_change": {"furthest_move": "O by 1.87 Å", "move_over_0.5_Å": "3 O and 3 In", "bonds_broken": "2 In–O and 1 Zn–O", "bonds_made": "2 In–O"}, "saddle": {"its_unstable_mode_moves_most": "O", "moving_O's_metals": "Ga at 1.77 Å (4 O), Zn at 1.90 Å (4 O)", "atoms_within_3.5_Å_of_the_moving_O_xyz": "O 0.00 0.00 0.00; Ga -1.73 -0.36 -0.12; Zn 1.15 -0.81 1.27; O 2.44 -0.06 -1.60; O -2.53 -0.31 1.58; O -2.50 0.47 -1.63; In 0.65 3.05 0.08; O 2.44 0.65 1.96; O -2.40 -2.13 -0.31; Zn -1.67 2.27 -1.59; O 0.41 -1.14 3.01; O 0.15 2.61 -2.02; O 2.63 -1.96 0.50; O -1.40 3.01 0.56; O 0.11 -0.30 -3.40", "imaginary_wavenumber_cm⁻¹": 63}, "end": {"metals_about_the_emptied_site": "InGaZn"}, "end_over_the_start_eV": {"r²SCAN": 0.63, "HSE06": 0.71, "DD-PBE0": 0.72, "HISS": 0.79}, "barrier_eV": {"r²SCAN": 0.82, "HSE06": 0.89, "DD-PBE0": 0.9, "HISS": 0.98, "HSE06, relaxed": 0.9}, "barrier's_range_across_methods": {"eV": 0.15, "percent_of_their_mean": 17}, "zero-point_change_eV": -0.03, "rates": {"100 °C": {"prefactor_THz": 10.0, "log10_of_the_rate_per_second": {"r²SCAN": 1.9, "HSE06": 0.9, "DD-PBE0": 0.8, "HISS": -0.2, "HSE06, relaxed": 0.9}, "range_in_decades": 2.1}, "250 °C": {"prefactor_THz": 9.6, "log10_of_the_rate_per_second": {"r²SCAN": 5.1, "HSE06": 4.4, "DD-PBE0": 4.3, "HISS": 3.6, "HSE06, relaxed": 4.4}, "range_in_decades": 1.5}, "400 °C": {"prefactor_THz": 9.4, "log10_of_the_rate_per_second": {"r²SCAN": 6.8, "HSE06": 6.3, "DD-PBE0": 6.2, "HISS": 5.7, "HSE06, relaxed": 6.3}, "range_in_decades": 1.2}}, "notes": ["At the end, relaxing in HSE06 led to another structure, with a move of 0.6 Å, so that has no value."]}, {"hop": "the vacancy moves", "saddles_on_the_way": 1, "film's_change": {"furthest_move": "O by 2.48 Å", "move_over_0.5_Å": "2 O and 1 Ga", "bonds_broken": "3 In–O and 1 Zn–O", "bonds_made": "2 In–O and 1 Ga–O"}, "saddle": {"its_unstable_mode_moves_most": "O", "moving_O's_metals": "Ga at 1.86 Å (4 O), In at 2.19 Å (6 O), In at 2.48 Å (6 O)", "atoms_within_3.5_Å_of_the_moving_O_xyz": "O 0.00 0.00 0.00; Ga -0.11 -1.81 -0.42; In 1.78 0.76 1.02; In -1.87 0.16 -1.62; O -1.98 -1.74 -0.39; O 1.35 2.39 -0.29; O -2.44 1.33 0.08; O 2.80 -0.67 -0.32; O 0.80 -2.66 0.91; In -1.63 1.37 2.03; Zn 0.06 -1.79 2.52; O 0.57 -2.22 -2.10; O 1.50 -0.54 2.74; In 2.18 -0.87 -2.42; O -1.67 -0.73 2.98; O -1.38 2.16 -2.38", "imaginary_wavenumber_cm⁻¹": 103}, "end": {"metals_about_the_emptied_site": "In2GaZn"}, "end_over_the_start_eV": {"r²SCAN": 0.26, "HSE06": 0.31, "DD-PBE0": 0.33, "HISS": 0.44, "HSE06, relaxed": 0.32}, "barrier_eV": {"r²SCAN": 0.94, "HSE06": 1.05, "DD-PBE0": 1.06, "HISS": 1.2, "HSE06, relaxed": 1.05}, "barrier's_range_across_methods": {"eV": 0.26, "percent_of_their_mean": 24}, "zero-point_change_eV": -0.03, "rates": {"100 °C": {"prefactor_THz": 1.1, "log10_of_the_rate_per_second": {"r²SCAN": -0.7, "HSE06": -2.1, "DD-PBE0": -2.3, "HISS": -4.2, "HSE06, relaxed": -2.1}, "range_in_decades": 3.5}, "250 °C": {"prefactor_THz": 0.95, "log10_of_the_rate_per_second": {"r²SCAN": 2.9, "HSE06": 1.9, "DD-PBE0": 1.7, "HISS": 0.4, "HSE06, relaxed": 1.8}, "range_in_decades": 2.5}, "400 °C": {"prefactor_THz": 0.87, "log10_of_the_rate_per_second": {"r²SCAN": 4.9, "HSE06": 4.1, "DD-PBE0": 4.0, "HISS": 2.9, "HSE06, relaxed": 4.1}, "range_in_decades": 1.9}}}]}, {"charge": "0", "start": {"vacant_O_site_in_the_perfect_film": {"its_metals_(and_how_many_O_each_has)": "Ga at 1.89 Å (5 O), In at 2.14 Å (6 O), In at 2.21 Å (6 O), In at 2.37 Å (5 O)", "Bader_charge_e": -1.31, "electron's_potential_energy_over_the_mean_at_O_eV": 0.18}, "trapped_electrons": {"of_the_highest_filled_level": "In with 3 O has 15% (and gains 0.55 e), Ga with 4 O has 10% (and gains 0.32 e), In with 5 O has 7% (and gains 0.28 e)", "closest_of_those_metals": "Ga–In at 2.85 Å, against 2.91 in the perfect film"}}, "search": "12 relaxations at neighbouring places, 12 NEBs and 9 saddles", "ionising": "It can give electrons to the conduction band. In r²SCAN the lowest such way found has its top 0.00 eV over the start. That is only an upper bound, and has no rate, since the band lies well over its true edge at this k-point.", "hops": "None with a converged saddle and its electrons trapped all the way was found within about 3.5 eV, which doesn't show that there is none."}], "note_on_the_runs": "A run of rough relaxations has up to four, with the time of all and the steps of the longest.", "run_times": ["rough r²SCAN relaxations of a search, in our DFT code, 10 runs (167 atoms): 71 to 467 s each on 8 vCPUs (AMD EPYC).", "rough r²SCAN bands, with their saddles and descents, in our DFT code, 38 runs (167 atoms): 177 to 1,713 s each on 8 vCPUs (AMD EPYC, Intel Xeon).", "r²SCAN saddle search and single point, in our DFT code, 3 runs (167 atoms): 224 to 290 s each on 8 vCPUs (AMD EPYC).", "single points in HSE06, DD-PBE0, HISS, with the search for lower states, in our DFT code, 6 runs (167 atoms): 38 to 54 s each on one H200.", "HSE06 saddle search and single point, in our DFT code, 3 runs (167 atoms): 27 to 29 s each on one H200.", "r²SCAN relaxation and single point, in our DFT code, 4 runs (167 atoms): 212 to 235 s each on 8 vCPUs (AMD EPYC).", "HSE06 relaxation and single point, in our DFT code, 3 runs (167 atoms): 21 to 33 s each on one H200.", "the whole cell's rough r²SCAN force constants, by finite differences, in our DFT code, 4 runs (167 atoms): 169 to 195 s each on one H200.", "single point with r²SCAN, then the RPA, in our DFT code, 2 runs (167 atoms): 88 to 94 s each on one H200.", "the whole cell's rough r²SCAN force constants, by finite differences, in our DFT code, 2 runs (167 atoms): 177 to 182 s each on one H100.", "single points in r²SCAN, HSE06, DD-PBE0, HISS, with the search for lower states, in our DFT code, 3 runs (167 atoms): 40 to 42 s each on one H100."]}